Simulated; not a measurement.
{"formula": "Ag2MgZr2F14", "space_group": "C2/m", "property": "lattice thermal conductivity", "of": {"temperature_K": 300}, "method": {"name": "harmonic phonons by finite displacements in r²SCAN", "program": "Our DFT code for the forces and phonopy 4.13 for the interpolation, with our own scripts for the force constants and sums", "known_error": "In our tests of r²SCAN, 11 of 136 crystals with a measured structure had an imaginary mode, and in 7 crystals whose lowest mode was at 20i to 73i cm⁻¹, VASP's lay within 9 cm⁻¹ of it."}, "notes": ["Its magnetic state has less symmetry than its space group, as has any distortion that comes with it, which can split modes, and where it makes two kinds of one named point, the softer is listed.", "Wavevectors q are in the reciprocal axes of the conventional cell.", "The remaining notes are on the crystal's structure and ground state.", "r²SCAN can choose the wrong magnetic order, or give one to a crystal that really has none."], "caution": "The crystal's structure or ground state is in some doubt; see the notes after the results.", "values": {"conductivity_W_per_m_K": null}, "structure": {"cell": {"a": 8.971, "b": 6.626, "c": 9.157, "beta": 91.02}, "sites": [["Ag", "4i", 0.1921, 0, 0.3872], ["Mg", "2a", 0, 0, 0], ["Zr", "4i", 0.3899, 0, 0.7965], ["F", "2b", 0, 0.5, 0], ["F", "2c", 0, 0, 0.5], ["F", "4i", 0.1892, 0, 0.8889], ["F", "4i", 0.4026, 0, 0.2863], ["F", "8j", 0.0848, 0.2019, 0.1396], ["F", "8j", 0.1855, 0.3198, 0.3779]], "relaxed_in": "r²SCAN", "starting_structure": "a guess, made by putting other elements into another crystal's structure, and relaxing or resizing it with learned potentials"}, "ground_state": {"method": "r²SCAN", "program": "our DFT code", "energy_above_hull_meV_per_atom": 3, "magnetic_order": "antiferromagnetic"}, "notes_on_the_results": {"notes": ["No conductivity was calculated, since the Boltzmann equation needs every phonon to be real.", "There are imaginary modes at 2 of the 8 wavevectors that were calculated. The lowest calculated mode is 22i cm⁻¹ at q = (1/2, 1/2, 1/2). It has 98% of its kinetic energy on F. F moves furthest. So the crystal would probably distort at 0 K, unless zero-point motion prevents it. Heat can make such a structure stable, which harmonic phonons can't show.", "The remaining notes are on the crystal's structure and ground state.", "Without a U, the gap in r²SCAN of a compound with moments on an open d shell can be several times too narrow."]}, "run_times": {"this_property": ["Our DFT code, r²SCAN single point, 282 runs (spin-polarised): from 19 s (38 atoms, 48 k-points) to 1.9 min (76 atoms, 24 k-points) on 16 vCPUs, summing to 4.6 h.", "Our DFT code, PBEsol+U single point, 3 runs (38 atoms, spin-polarised): from 12 s (16 k-points) to 28 s (72 k-points) on 16 vCPUs (AMD EPYC), summing to 52 s.", "Our DFT code, PBEsol+U search for the lowest filling of the orbitals (38 atoms, 6 k-points, spin-polarised, light settings): 40 s on 4 vCPUs (AMD EPYC).", "Our DFT code, PBEsol+U relaxation (38 atoms, 16 k-points, spin-polarised, 5 steps): 20 s on 16 vCPUs (AMD EPYC).", "Our DFT code, PBEsol+U single point with band energies, 3 runs (38 atoms, 72 k-points, spin-polarised): from 33 s (bands at 15 k-points) to 65 s (bands at 104 k-points) on 16 vCPUs (AMD EPYC), summing to 2.6 min.", "Our DFT code, PBEsol+U DFPT permittivity and Born charges with their ground state (38 atoms, 36 k-points, further k-points of its own for the field's response, spin-polarised): 2.1 min on 16 vCPUs (AMD EPYC).", "phonopy, phonon spectrum and thermal properties from given force constants (19 atoms): 6 s on 4 vCPUs (AMD EPYC).", "phonopy, phonon density of states from given force constants (19 atoms): 4 s on 4 vCPUs (AMD EPYC).", "Together these used 75 vCPU-hours."]}}